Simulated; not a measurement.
{"formula": "SnV3S6", "space_group": "P6_322", "property": "orbital make-up of the electronic states", "method": {"name": "r²SCAN, with Löwdin's projections of the states", "program": "our DFT code", "known_error": "In our tests on 61 crystals, our DFT code and VASP agreed within 0.05 eV on a centre and 1 point on a share nine times in ten, but another choice of orbitals often changes a share by 10 to 60% of itself, and typically moves a centre by 0.1 eV, or by 0.3 for an early metal's d and 0.7 for a metal's p."}, "notes": ["Our DFT code projects the states on free atoms' orbitals, made orthogonal by Löwdin's method, and our own script averages over energy, so counts and shares are approximate.", "A shell's centre is the mean energy of the middle 80% of its filled states, over all its element's atoms, and its marks are the means around their 10% and 90% points. Its count includes its share of the bonds, so a formally empty shell has one too.", "Energies are from the Fermi level, and states are counted down to −17 eV. A shell may have gaps between its marks, so its centre is a mean and needn't be a level. Weight in a distant band can pull a mark far out, and the centre too.", "Densities of states are of both spins, and are converged to about 5%, except beside narrow peaks and in dips. Those at the Fermi level are averaged over about 0.1 eV, so beside a steep edge they take in its tail.", "The rest of the states lies in shells that aren't named, such as most elements' outer s, or in no orbital, as between the atoms. Most metals' empty p shells aren't projected on, so their neighbours' counts and shares take in part of that weight.", "These states are calculated without spin–orbit coupling, which would split Sn 5p.", "The remaining notes are on the crystal's structure and ground state.", "Without a U, r²SCAN can turn an insulating sulfide or selenide with moments into a metal, as r²SCAN did GaV₄S₈ in our tests, though most such metals had no gap in HSE06 either.", "r²SCAN can give a metal moments that are too large, or that the real one lacks, and can choose the wrong order."], "caution": "The crystal's structure or ground state is in some doubt; see the notes after the results.", "values": {"filled_shells": {"Sn 5s": {"electrons_per_atom": 1.8, "centre_eV": -5.96, "lower_mark_eV": -9.7, "upper_mark_eV": -1.2}, "Sn 5p": {"electrons_per_atom": 1.6, "centre_eV": null, "lower_mark_eV": null, "upper_mark_eV": -1.7}, "V 3d": {"electrons_per_atom": 3.9, "centre_eV": -2.38, "lower_mark_eV": -6.7, "upper_mark_eV": -0.4}, "S 3p": {"electrons_per_atom": 4.5, "centre_eV": -3.77, "lower_mark_eV": -6.1, "upper_mark_eV": -1.9}}, "states_at_the_fermi_level_per_eV_per_atom": 0.38, "mean_states_per_eV_per_atom_in_ranges_from_the_fermi_level": {"−1.5 to 0 eV": 0.44, "−0.3 to 0 eV": 0.43, "0 to 0.3 eV": 0.25, "0 to 1.5 eV": 0.38}, "shares_at_the_fermi_level_percent": {"V 3d": 80, "S 3p": 12, "Sn 5p": 2, "Sn 5s": 1, "the rest": 5}, "states_at_the_fermi_level_per_eV_per_atom_of_its_element": {"Sn 5s": 0.039, "Sn 5p": 0.086, "V 3d": 1.01, "S 3p": 0.078}}, "structure": {"cell": {"a": 5.619, "c": 14.255}, "sites": [["Sn", "2c", "1/3", "2/3", 0.25], ["V", "2a", 0, 0, 0], ["V", "4f", "1/3", "2/3", 0.5007], ["S", "12i", -0.0001, 0.333, 0.3984]], "relaxed_in": "r²SCAN", "starting_structure": "a guess, made by putting other elements into another crystal's structure, and relaxing or resizing it with learned potentials"}, "ground_state": {"method": "r²SCAN", "program": "our DFT code", "energy_above_hull_meV_per_atom": 77, "magnetic_order": "antiferromagnetic"}, "notes_on_the_results": {"notes": ["Part of Sn 5p lies far down, among the s bands, which pull its lower mark down to −13.7 eV, and can pull its centre too, which comes out at −5.49 eV, so neither is given as a value.", "Within 1.5 eV of the Fermi level the density of states, per eV and atom and averaged over about 0.1 eV, is highest (1.00) at the upper end of that range. Within 1.5 eV of the Fermi level it is lowest (0.006) at +0.65 eV.", "The remaining notes are on the crystal's structure and ground state.", "In its magnetic order, a distortion strains the crystal by up to 0.4% and shifts atoms by up to 0.02 Å, which is averaged out in the structure that is given."]}, "run_times": {"this_property": ["Our DFT code, r²SCAN single point with density of states (40 atoms, 84 k-points, 420-point k-mesh for the density of states, spin-polarised): 11 min on 16 vCPUs (AMD EPYC)."]}}